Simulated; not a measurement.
{"subject": "Diffusion of Cl in place of Ir, with one Ir vacancy, along the Σ5 (310)[001] symmetric tilt boundary of IrAl (CsCl type)", "series": ["Vacancies, alone or with a guest, diffusing along the Σ5 (310)[001] symmetric tilt boundary of IrAl (CsCl type), in which the moving element changes", "Diffusion of Cl in place of Ir, with one Ir vacancy, along grain boundaries of IrAl (CsCl type), in which the boundary changes"], "method": "Plane-wave PAW r²SCAN, at a cutoff of 570 eV, with no spin–orbit coupling, zero-point energy, tunnelling or entropy. The periodic cell has 156 sites and one defect, 9.0 Å from its images. Its size is fixed, as are the atoms at its second boundary, 12.8 Å away. The perfect crystal's cell has 128 sites, and meshes that are about as dense. The perfect crystal's lowest form was also relaxed in r²SCAN in a cell of 432 sites. That changes its lowest energy by -0.43 eV in r²SCAN, and the segregation energies count from there. PBEsol and RPBE take r²SCAN's change. The perfect crystal's barriers are still the smaller cell's. A learned potential proposed the defect's forms and the hops between them, some of several atoms at once, within about 4.5 Å of the boundary. An optimiser of ours then relaxed on r²SCAN's forces the forms that might be lowest, and the forms and saddles of the lowest routes, aiming at 0.03 eV/Å, on 4 k-points and with a Gaussian smearing of 0.25 eV. Those runs had no spin. It passed by those of the host's hops that the potential, corrected by the case's DFT results, put about 0.3 eV or more under their route's top. For some lesser hop it found only a path that stays under the route's top, and no saddle. Hops in which atoms pass from site to site in a ring round the cell, or that take an antisite about half its width from the rest of the defect, were left out. Each relaxed hop was traced from end to end, in steps that move no atom by more than about 1 Å, so a short one may have no points but its ends and its top. No frequencies were calculated. Each energy is a single point on 26 k-points, with a search for lower electronic states, extrapolated from a smearing of 0.15 eV. There the program solves a few k-points and interpolates to the rest, and the search's trials take a coarser mesh. The other methods are such single points on r²SCAN's deciding structures, on 26 k-points, scaled to their own volume of IrAl: PBEsol (390 eV, lengths × 0.9984) and RPBE (390 eV, lengths × 1.0128). Lengths, charges and moments are r²SCAN's. A route is a chain of hops that carries Cl on without end, at least partly along the named direction, and its migration barrier is its highest point over that defect's lowest form. A guest and its vacancy or extra atom travel together, within about half the cell's width, so routes on which they part are left out. Of the host's atoms only Ir was sent from site to site, so forms and routes with antisites weren't sought, though any that turned up count. They could raise or lower the barrier. Each migration barrier counts from the lowest state in its own cell, so where the boundary binds the mover it can have a higher one than the crystal and still carry more.", "known_errors": "In random cases without a gap, a second search, twice as hard and on another potential, changed the easiest direction's value by 0.03 eV on average (2% of the mean value), and by over 0.1 eV in 4 of 32, and the other direction's by 0.02 eV on average (1% of the mean value), and by over 0.1 eV in 3 of 32. In tests, mostly of metals' grain boundaries, a new search in a cell of about twice the area changed the easiest direction's value by 0.15 eV on average (8% of the mean value), and by over 0.1 eV in 7 of 12, and the other direction's by 0.13 eV on average (6% of the mean value), and by over 0.1 eV in 3 of 11. One ordered boundary or interface at 0 K isn't a real one, which is more disordered and has many routes. Perfect IrAl is barely stable against vacancies, and in r²SCAN slightly unstable. ", "lab_check": "Too few measurements could be compared to pass or fail our migration barriers in conducting compounds. The mean error of r²SCAN was 1.56 eV for 3 loosely measured activation energies of guests in films of TiN (205% of their size, with all of ours too high). Such measurements disagree widely, and a film may have open gaps between its grains.", "clean_boundary": {"method": "r²SCAN", "crystal": "CsCl type", "sigma": 5, "disorientation_deg": 36.87, "energy_J_m2": 1.369, "excess_volume_A": 0.5, "work_of_separation_J_m2": 3.67, "roomiest_hole_radius_A": 2.25, "roomiest_hole_radius_in_the_bulk_A": 1.67, "repeat_in_coincidence_cells": 1, "found_by": "A search of 1,011 trials on interatomic potentials, ranked by the learned PET-MAD, varied the grains' slide, the boundary's number of atoms and its repeat, at the crystal's composition. r²SCAN relaxed the lowest candidates, and this is the lowest of those that ended soundly, or the simplest that ties with it."}, "doubts": ["At the boundary a lone Ir vacancy's lowest route passes through antisites in r²SCAN. Those weren't sought systematically beside the guest, so the guest's barrier may be too high, and its values don't compare with that vacancy's.", "Some of these results are doubtful; see the notes after them."], "in_the_perfect_crystal": [{"defect": "Cl in place of Ir, with one Ir vacancy", "searched": {"PET-MAD": {"starts": 20, "forms": 9, "paths": 67}, "r²SCAN": {"forms": 2, "paths": 1, "further_tops_looked_at": 2}}, "forms": [{"form": "A", "Cl": {"neighbours_A": {"Al": [2.28, 2.28, 2.28, 2.29]}, "next_atom_beyond_those_A": 3.15, "Voronoi_volume_A3": 15.4, "from_the_nearest_Ir_site_A": 1.0, "Bader_charge_e": -1.2}, "emptiest_Ir_site_before_it_was_emptied": {"neighbours_A": {"Al": [2.59, 2.59, 2.59, 2.59, 2.59, 2.59, 2.59, 2.59], "Ir": [2.99, 2.99, 2.99, 2.99, 2.99, 2.99]}, "next_atom_beyond_those_A": 4.23, "Voronoi_volume_A3": 13.4}, "nearest_atom_to_that_site_now_A": 1.99, "Cl_to_that_A": 1.99, "over_the_lowest_form_eV": {"r²SCAN": 0.0}}, {"form": "B", "Cl": {"neighbours_A": {"Al": [2.31, 2.34, 2.51, 2.54], "Ir": [2.49]}, "next_atom_beyond_those_A": 2.84, "Voronoi_volume_A3": 13.7, "from_the_nearest_Ir_site_A": 0.6, "Bader_charge_e": -1.05}, "emptiest_Ir_site_before_it_was_emptied": {"neighbours_A": {"Al": [2.59, 2.59, 2.59, 2.59, 2.59, 2.59, 2.59, 2.59], "Ir": [2.99, 2.99, 2.99, 2.99, 2.99, 2.99]}, "next_atom_beyond_those_A": 4.23, "Voronoi_volume_A3": 13.4}, "nearest_atom_to_that_site_now_A": 2.38, "Cl_to_that_A": 3.95, "over_the_lowest_form_eV": {"r²SCAN": 1.44}}], "main_hops": [{"hop": 1, "between_forms": ["B", "A"], "atoms_that_move_A": [["Ir", 3.01]], "Ir_at_the_top": {"neighbours_A": {"Al": [2.23, 2.34, 2.38, 2.54], "Cl": [2.33]}, "next_atom_beyond_those_A": 2.99, "Voronoi_volume_A3": 15.3, "Bader_charge_e": -1.85}, "top_over_its_two_ends_eV": {"r²SCAN": [3.48, 4.92]}, "top_over_the_lowest_form_eV": {"r²SCAN": 4.92}}], "lowest_route_in_any_direction": {"hops_in_a_repeat": 9, "repeat_A": 2.99, "highest_hop": 1, "migration_barrier_eV": {"r²SCAN": 4.92, "PBEsol": 4.72, "RPBE": 4.41}}}], "at_the_boundary": [{"defect": "Cl in place of Ir, with one Ir vacancy", "searched": {"PET-MAD": {"starts": 91, "forms": 144, "paths": 584}, "r²SCAN": {"forms": 31, "paths": 17, "further_tops_looked_at": 13}}, "forms": [{"form": "A", "Cl": {"height_A": 1.44, "neighbours_A": {"Al": [2.18, 2.25, 2.6, 2.76]}, "next_atom_beyond_those_A": 3.19, "Voronoi_volume_A3": 19.4, "from_the_nearest_Ir_site_A": 1.61, "Bader_charge_e": -1.08}, "emptiest_Ir_site_before_it_was_emptied": {"height_A": 2.09, "neighbours_A": {"Al": [2.55, 2.55, 2.58, 2.58, 2.63, 2.63, 2.73, 2.73], "Ir": [2.9, 2.99, 2.99, 3.03, 3.06]}, "next_atom_beyond_those_A": 4.17, "Voronoi_volume_A3": 14.1}, "nearest_atom_to_that_site_now_A": 1.66, "Cl_to_that_A": 1.66, "over_the_lowest_form_eV": {"r²SCAN": 0.0}}, {"form": "B", "Cl": {"height_A": 0.86, "neighbours_A": {"Al": [2.3, 2.3, 2.72, 2.72], "Ir": [2.42]}, "next_atom_beyond_those_A": 3.21, "Voronoi_volume_A3": 17.8, "from_the_nearest_Ir_site_A": 1.14, "Bader_charge_e": -0.98}, "emptiest_Ir_site_before_it_was_emptied": {"height_A": 2.09, "neighbours_A": {"Al": [2.55, 2.55, 2.58, 2.58, 2.63, 2.63, 2.73, 2.73], "Ir": [2.9, 2.99, 2.99, 3.03, 3.06]}, "next_atom_beyond_those_A": 4.17, "Voronoi_volume_A3": 14.1}, "nearest_atom_to_that_site_now_A": 2.13, "Cl_to_that_A": 2.13, "over_the_lowest_form_eV": {"r²SCAN": 0.65}}, {"form": "C", "Cl": {"height_A": 1.2, "neighbours_A": {"Al": [2.29, 2.3], "Ir": [2.54]}, "next_atom_beyond_those_A": 2.88, "Voronoi_volume_A3": 16.8, "from_the_nearest_Ir_site_A": 0.68, "Bader_charge_e": -0.93}, "emptiest_Ir_site_before_it_was_emptied": {"height_A": 4.05, "neighbours_A": {"Al": [2.57, 2.57, 2.57, 2.57, 2.61, 2.61, 2.72, 2.72], "Ir": [2.93, 2.95, 2.99, 2.99, 3.0, 3.01]}, "next_atom_beyond_those_A": 4.19, "Voronoi_volume_A3": 13.6}, "nearest_atom_to_that_site_now_A": 2.43, "Cl_to_that_A": 2.88, "over_the_lowest_form_eV": {"r²SCAN": 1.37}}, {"form": "D", "Cl": {"height_A": 0.8, "neighbours_A": {"Ir": [2.31], "Al": [2.33, 2.35]}, "next_atom_beyond_those_A": 2.68, "Voronoi_volume_A3": 16.2, "from_the_nearest_Ir_site_A": 0.92, "Bader_charge_e": -0.83}, "emptiest_Ir_site_before_it_was_emptied": {"height_A": 1.29, "neighbours_A": {"Al": [2.49, 2.49, 2.53, 2.53, 2.71, 2.71], "Ir": [2.58, 2.9, 2.95, 2.99, 2.99]}, "next_atom_beyond_those_A": 3.3, "Voronoi_volume_A3": 14.6}, "nearest_atom_to_that_site_now_A": 2.36, "Cl_to_that_A": 3.73, "over_the_lowest_form_eV": {"r²SCAN": 1.81}}, {"form": "E", "Cl": {"height_A": 2.09, "neighbours_A": {"Al": [2.44, 2.45, 2.68, 2.69], "Ir": [2.62]}, "next_atom_beyond_those_A": 3.0, "Voronoi_volume_A3": 18.4, "from_the_nearest_Ir_site_A": 1.59, "Bader_charge_e": -0.92}, "emptiest_Ir_site_before_it_was_emptied": {"height_A": 0.0, "neighbours_A": {"Al": [2.64, 2.64, 2.64, 2.64, 2.7, 2.7, 2.7, 2.7], "Ir": [2.99, 2.99, 3.18, 3.18, 3.3, 3.3]}, "next_atom_beyond_those_A": 4.2, "Voronoi_volume_A3": 15.3}, "nearest_atom_to_that_site_now_A": 2.15, "Cl_to_that_A": 2.15, "host_atoms_well_off_their_sites": 2, "over_the_lowest_form_eV": {"r²SCAN": 2.16}}, {"form": "F", "Cl": {"height_A": 0.03, "neighbours_A": {"Ir": [2.26, 2.47, 2.55], "Al": [2.27]}, "next_atom_beyond_those_A": 2.94, "Voronoi_volume_A3": 16.3, "from_the_nearest_Ir_site_A": 1.56, "Bader_charge_e": -0.73}, "emptiest_Ir_site_before_it_was_emptied": {"height_A": 1.29, "neighbours_A": {"Al": [2.49, 2.49, 2.53, 2.53, 2.71, 2.71], "Ir": [2.58, 2.9, 2.95, 2.99, 2.99]}, "next_atom_beyond_those_A": 3.3, "Voronoi_volume_A3": 14.6}, "nearest_atom_to_that_site_now_A": 2.21, "Cl_to_that_A": 4.1, "host_atoms_well_off_their_sites": 1, "over_the_lowest_form_eV": {"r²SCAN": 2.48}}, {"form": "G", "Cl": {"height_A": 2.53, "neighbours_A": {"Ir": [2.34, 3.05, 3.09], "Al": [2.6, 2.62, 2.86, 2.86, 2.86, 2.87]}, "next_atom_beyond_those_A": 3.3, "Voronoi_volume_A3": 17.5, "from_the_nearest_Ir_site_A": 1.43, "Bader_charge_e": -0.75}, "emptiest_Ir_site_before_it_was_emptied": {"height_A": 2.09, "neighbours_A": {"Al": [2.55, 2.55, 2.58, 2.58, 2.63, 2.63, 2.73, 2.73], "Ir": [2.9, 2.99, 2.99, 3.03, 3.06]}, "next_atom_beyond_those_A": 4.17, "Voronoi_volume_A3": 14.1}, "nearest_atom_to_that_site_now_A": 2.32, "Cl_to_that_A": 6.24, "host_atoms_well_off_their_sites": 2, "over_the_lowest_form_eV": {"r²SCAN": 3.01}}], "main_hops": [{"hop": 1, "between_forms": ["one that isn't listed", "F"], "atoms_that_move_A": [["Ir", 2.21], ["Cl", 1.12]], "Cl_at_the_top": {"height_A": 0.02, "neighbours_A": {"Ir": [2.31], "Al": [2.46]}, "next_atom_beyond_those_A": 2.82, "Voronoi_volume_A3": 17.9, "Bader_charge_e": -0.71}, "top_over_the_lowest_form_eV": {"r²SCAN": 2.96}}, {"hop": 2, "between_forms": ["F", "D"], "atoms_that_move_A": [["Ir", 1.88], ["Cl", 1.52]], "Cl_at_the_top": {"height_A": 0.28, "neighbours_A": {"Al": [2.26, 2.78], "Ir": [2.3, 2.41, 2.56]}, "next_atom_beyond_those_A": 2.91, "Voronoi_volume_A3": 15.9, "Bader_charge_e": -0.74}, "top_over_its_two_ends_eV": {"r²SCAN": [0.6, 1.27]}, "top_over_the_lowest_form_eV": {"r²SCAN": 3.08}}, {"hop": 3, "between_forms": ["C", "B"], "atoms_that_move_A": [["Ir", 2.99], ["Ir", 2.97], ["Cl", 1.75]], "Cl_at_the_top": {"height_A": 1.05, "neighbours_A": {"Al": [2.31, 2.31], "Ir": [2.45]}, "next_atom_beyond_those_A": 2.85, "Voronoi_volume_A3": 16.4, "Bader_charge_e": -0.91}, "top_over_its_two_ends_eV": {"r²SCAN": [4.03, 4.75]}, "top_over_the_lowest_form_eV": {"r²SCAN": 5.4}}, {"hop": 4, "between_forms": ["one that isn't listed", "one that isn't listed"], "atoms_that_move_A": [["Ir", 2.91]], "Ir_at_the_top": {"height_A": 0.73, "neighbours_A": {"Al": [2.39, 2.39, 2.41, 2.41]}, "next_atom_beyond_those_A": 2.84, "Voronoi_volume_A3": 16.2, "Bader_charge_e": -2.54}, "top_over_the_lowest_form_eV": {"r²SCAN": 5.41}}, {"hop": 5, "between_forms": ["G", "E"], "atoms_that_move_A": [["Ir", 3.77]], "Ir_at_the_top": {"height_A": 0.11, "neighbours_A": {"Al": [2.25, 2.26, 2.34, 2.34]}, "next_atom_beyond_those_A": 2.78, "Voronoi_volume_A3": 15.7, "Bader_charge_e": -2.71}, "top_over_its_two_ends_eV": {"r²SCAN": [2.47, 3.32]}, "top_over_the_lowest_form_eV": {"r²SCAN": 5.48}}], "lowest_route_along_[001]": {"hops_in_a_repeat": 7, "repeat_A": {"[001]": 2.99, "[1-30]": 0.0}, "highest_hop": 2, "migration_barrier_eV": {"r²SCAN": 3.08, "PBEsol": 2.6, "RPBE": 2.68}}, "lowest_route_along_[1-30]": {"hops_in_a_repeat": 19, "repeat_A": {"[001]": 2.99, "[1-30]": 9.47}, "highest_hop": 5, "migration_barrier_eV": {"r²SCAN": 5.48, "PBEsol": 5.29, "RPBE": 4.79}}}], "result": {"in the perfect crystal": {"migration_barrier_eV": {"r²SCAN": 4.92, "PBEsol": 4.72, "RPBE": 4.41}}, "along [001]": {"migration_barrier_eV": {"r²SCAN": 3.08, "PBEsol": 2.6, "RPBE": 2.68}}, "along [1-30]": {"migration_barrier_eV": {"r²SCAN": 5.48, "PBEsol": 5.29, "RPBE": 4.79}}, "segregation_energy_eV_negative_if_bound": {"r²SCAN": -1.12, "PBEsol": -0.86, "RPBE": -0.94}, "easiest_top_over_the_lowest_state_in_the_perfect_crystal_eV": {"r²SCAN": 1.96, "PBEsol": 1.74, "RPBE": 1.74}, "easiest_direction_less_the_perfect_crystal_eV": {"r²SCAN": -1.84, "PBEsol": -2.12, "RPBE": -1.73}, "agreement": "The methods agree on the sign. In r²SCAN, PBEsol and RPBE the migration barrier is lower along the boundary. They span 0.39 eV, or 18% of the largest.", "with_the_segregation_energy_counted": {"about": "That difference plus the segregation energy is the change in the activation energy of the flux that this defect carries, while it's dilute and in equilibrium with the perfect crystal. A strongly bound one soon fills its sites, and then gains less. Another defect may carry more.", "easiest_direction_less_the_perfect_crystal_eV": {"r²SCAN": -2.96, "PBEsol": -2.98, "RPBE": -2.67}, "agreement": "The methods agree on the sign. In r²SCAN, PBEsol and RPBE that flux has a lower activation energy along the boundary. They span 0.31 eV, or 10% of the largest."}, "log10_rates": {"about": "The common logarithm of (kT/h) exp(−E/kT), per second, with that migration barrier as E. The prefactor is assumed, and entropies and correlation are left out, so it may be off by a few powers of ten. It's for a defect that is already there.", "at_100_C": {"easiest direction": {"r²SCAN": -28.7, "PBEsol": -22.2, "RPBE": -23.3, "spread": 6.5}, "perfect crystal": {"r²SCAN": -53.6, "PBEsol": -50.9, "RPBE": -46.7, "spread": 6.9}}, "at_400_C": {"easiest direction": {"r²SCAN": -9.9, "PBEsol": -6.3, "RPBE": -6.9, "spread": 3.6}, "perfect crystal": {"r²SCAN": -23.7, "PBEsol": -22.2, "RPBE": -19.9, "spread": 3.8}}}}, "structures": {"of": "Cl in place of Ir, with one Ir vacancy, at the boundary, relaxed in r²SCAN", "cell_A": [[8.9808, 0.0, 0.0], [0.0, 9.4666, 0.0], [0.0, 0.0, 25.6128]], "boundary_at_z_A": 12.81, "symbols": "Al Al Al Al Al Al Al Al Al Al Al Al Al Al Al Ir Ir Ir Ir Ir Ir Ir Ir Ir Al Al Al Al Al Al Al Al Al Al Al Al Al Al Al Al Al Al Al Al Al Al Al Al Al Al Al Al Al Al Al Al Al Al Al Al Al Al Al Al Al Al Al Al Al Al Al Al Al Al Al Al Al Al Al Al Al Al Al Al Al Al Al Ir Ir Ir Ir Ir Ir Ir Ir Ir Ir Ir Ir Ir Ir Ir Ir Ir Ir Ir Ir Ir Ir Ir Ir Ir Ir Ir Ir Ir Ir Ir Ir Ir Ir Ir Ir Ir Ir Ir Ir Ir Ir Ir Ir Ir Ir Ir Ir Ir Ir Ir Ir Ir Ir Ir Ir Ir Ir Ir Ir Ir Ir Ir Ir Ir Ir Ir Cl", "lowest_form_A": [[1.5, 4.19, 0.0], [1.5, 1.36, 1.3], [1.5, 7.98, 1.96], [1.5, 7.98, 23.66], [1.5, 1.36, 24.31], [4.49, 4.19, 0.0], [4.49, 1.36, 1.3], [4.49, 7.98, 1.96], [4.49, 7.98, 23.66], [4.49, 1.36, 24.31], [7.48, 4.19, 0.0], [7.48, 1.36, 1.3], [7.48, 7.98, 1.96], [7.48, 7.98, 23.66], [7.48, 1.36, 24.31], [0.0, 9.08, 0.0], [0.0, 6.04, 1.29], [0.0, 6.04, 24.32], [2.99, 9.08, 0.0], [2.99, 6.04, 1.29], [2.99, 6.04, 24.32], [5.99, 9.08, 0.0], [5.99, 6.04, 1.29], [5.99, 6.04, 24.32], [1.5, 5.2, 3.09], [1.5, 2.39, 3.99], [1.5, 9.0, 4.98], [1.5, 6.21, 5.91], [1.5, 3.38, 6.88], [1.5, 0.6, 7.79], [1.5, 7.22, 8.76], [1.5, 4.3, 9.71], [1.5, 1.57, 10.75], [1.5, 8.49, 11.44], [1.5, 4.91, 13.13], [1.5, 8.0, 14.08], [1.5, 1.38, 14.78], [1.5, 4.18, 15.9], [1.5, 7.02, 16.8], [1.5, 0.42, 17.78], [1.5, 3.24, 18.73], [1.5, 6.1, 19.7], [1.5, 8.91, 20.63], [1.5, 2.33, 21.62], [1.5, 5.16, 22.53], [4.49, 5.2, 3.09], [4.49, 2.4, 3.99], [4.5, 9.0, 4.99], [4.49, 6.21, 5.94], [4.5, 3.39, 6.9], [4.51, 0.59, 7.8], [4.43, 7.14, 8.87], [4.42, 4.42, 9.78], [4.51, 1.51, 10.85], [4.48, 8.13, 11.45], [4.55, 5.2, 12.85], [4.51, 7.98, 14.04], [4.52, 1.36, 14.82], [4.5, 4.2, 15.91], [4.49, 7.02, 16.82], [4.49, 0.42, 17.79], [4.49, 3.24, 18.74], [4.49, 6.1, 19.7], [4.49, 8.91, 20.63], [4.49, 2.33, 21.62], [4.49, 5.16, 22.54], [7.48, 5.2, 3.09], [7.48, 2.4, 3.99], [7.48, 9.0, 4.99], [7.48, 6.21, 5.94], [7.48, 3.39, 6.9], [7.46, 0.59, 7.8], [7.54, 7.14, 8.87], [7.55, 4.42, 9.78], [7.46, 1.51, 10.85], [7.49, 8.13, 11.45], [7.42, 5.2, 12.85], [7.47, 7.98, 14.04], [7.46, 1.37, 14.81], [7.48, 4.2, 15.91], [7.49, 7.02, 16.82], [7.48, 0.42, 17.79], [7.49, 3.24, 18.74], [7.49, 6.1, 19.7], [7.48, 8.91, 20.63], [7.48, 2.33, 21.62], [7.48, 5.16, 22.54], [0.0, 3.27, 2.08], [-0.0, 0.42, 3.08], [-0.0, 7.12, 4.05], [-0.0, 4.29, 4.98], [-0.0, 1.47, 5.89], [-0.01, 8.13, 6.88], [0.01, 5.31, 7.83], [-0.01, 2.46, 8.72], [-0.02, 9.17, 9.66], [-0.01, 3.38, 11.5], [-0.03, 0.3, 12.88], [-0.04, 3.27, 14.12], [-0.02, 6.1, 14.9], [-0.0, 8.96, 15.88], [-0.0, 2.28, 16.87], [0.0, 5.15, 17.8], [0.0, 7.99, 18.71], [0.0, 1.35, 19.71], [0.0, 4.2, 20.62], [0.0, 7.06, 21.56], [0.0, 0.37, 22.53], [0.0, 3.25, 23.52], [3.0, 3.27, 2.08], [3.0, 0.42, 3.08], [3.0, 7.12, 4.05], [3.0, 4.29, 4.98], [3.0, 1.47, 5.89], [3.0, 8.13, 6.88], [2.98, 5.31, 7.83], [3.01, 2.46, 8.72], [3.02, 9.17, 9.66], [3.0, 3.38, 11.5], [3.03, 0.3, 12.88], [3.04, 3.26, 14.12], [3.01, 6.1, 14.9], [3.0, 8.96, 15.88], [3.0, 2.28, 16.87], [2.99, 5.15, 17.8], [2.99, 7.99, 18.71], [2.99, 1.35, 19.71], [2.99, 4.2, 20.62], [2.99, 7.06, 21.56], [2.99, 0.37, 22.53], [2.99, 3.25, 23.52], [5.99, 3.28, 2.09], [5.99, 0.41, 3.08], [5.99, 7.12, 4.05], [5.99, 4.29, 5.0], [5.99, 1.47, 5.89], [5.99, 8.11, 6.91], [5.99, 5.29, 7.85], [5.99, 2.46, 8.76], [5.99, 9.12, 9.7], [5.99, 6.26, 10.74], [5.99, 3.45, 11.5], [5.99, 0.41, 12.83], [5.99, 3.32, 14.12], [5.99, 6.1, 14.96], [5.99, 8.96, 15.89], [5.99, 2.28, 16.88], [5.99, 5.14, 17.82], [5.99, 7.99, 18.72], [5.99, 1.35, 19.72], [5.99, 4.2, 20.63], [5.99, 7.06, 21.56], [5.99, 0.37, 22.54], [5.99, 3.25, 23.52], [1.47, 6.31, 11.36]], "top_of_the_easiest_route_A": [[1.5, 4.19, 0.0], [1.5, 1.36, 1.3], [1.5, 7.98, 1.96], [1.5, 7.98, 23.66], [1.5, 1.36, 24.31], [4.49, 4.19, 0.0], [4.49, 1.36, 1.3], [4.49, 7.98, 1.96], [4.49, 7.98, 23.66], [4.49, 1.36, 24.31], [7.48, 4.19, 0.0], [7.48, 1.36, 1.3], [7.48, 7.98, 1.96], [7.48, 7.98, 23.66], [7.48, 1.36, 24.31], [0.0, 9.08, 0.0], [0.0, 6.04, 1.29], [0.0, 6.04, 24.32], [2.99, 9.08, 0.0], [2.99, 6.04, 1.29], [2.99, 6.04, 24.32], [5.99, 9.08, 0.0], [5.99, 6.04, 1.29], [5.99, 6.04, 24.32], [1.51, 5.18, 3.09], [1.52, 2.35, 4.0], [1.52, 8.94, 4.98], [1.53, 6.14, 5.94], [1.54, 3.3, 6.91], [1.54, 0.5, 7.8], [1.56, 7.07, 8.81], [1.65, 4.18, 9.94], [1.64, 1.37, 10.68], [1.58, 8.08, 11.49], [1.67, 5.46, 12.79], [1.44, 8.14, 14.12], [1.39, 1.58, 14.66], [1.37, 4.29, 15.69], [1.46, 7.15, 16.82], [1.45, 0.56, 17.78], [1.45, 3.34, 18.69], [1.46, 6.18, 19.68], [1.47, 8.98, 20.63], [1.48, 2.38, 21.61], [1.48, 5.19, 22.52], [4.5, 5.18, 3.09], [4.51, 2.35, 4.0], [4.52, 8.94, 4.98], [4.53, 6.14, 5.94], [4.54, 3.3, 6.89], [4.54, 0.5, 7.79], [4.56, 7.08, 8.79], [4.46, 4.23, 9.81], [4.46, 1.51, 10.82], [4.56, 8.13, 11.5], [4.5, 5.29, 12.76], [4.45, 8.15, 14.1], [4.37, 1.47, 14.76], [4.37, 4.34, 15.89], [4.44, 7.14, 16.81], [4.44, 0.55, 17.79], [4.44, 3.34, 18.7], [4.45, 6.18, 19.68], [4.46, 8.98, 20.62], [4.47, 2.38, 21.61], [4.48, 5.19, 22.52], [7.5, 5.18, 3.09], [7.51, 2.36, 4.0], [7.52, 8.94, 4.99], [7.52, 6.13, 5.95], [7.53, 3.3, 6.92], [7.54, 0.5, 7.83], [7.54, 7.06, 8.82], [7.56, 4.25, 9.8], [7.54, 1.46, 10.83], [7.51, 8.15, 11.48], [7.56, 5.79, 12.86], [7.43, 8.23, 14.12], [7.38, 1.48, 14.83], [7.44, 4.34, 15.85], [7.43, 7.16, 16.81], [7.45, 0.56, 17.79], [7.45, 3.34, 18.7], [7.45, 6.18, 19.68], [7.46, 8.98, 20.62], [7.46, 2.38, 21.61], [7.47, 5.19, 22.52], [0.01, 3.26, 2.1], [0.01, 0.39, 3.09], [0.02, 7.08, 4.06], [0.03, 4.23, 5.02], [0.04, 1.4, 5.92], [0.04, 8.04, 6.91], [0.06, 5.19, 7.88], [0.06, 2.38, 8.86], [0.06, 9.04, 9.71], [0.11, 6.14, 10.75], [0.03, 0.32, 12.75], [-0.06, 6.29, 14.97], [-0.04, 9.16, 15.89], [-0.05, 2.45, 16.76], [-0.04, 5.26, 17.78], [-0.04, 8.09, 18.71], [-0.03, 1.44, 19.71], [-0.03, 4.26, 20.6], [-0.02, 7.1, 21.56], [-0.01, 0.4, 22.53], [-0.01, 3.27, 23.52], [3.01, 3.26, 2.1], [3.0, 0.38, 3.07], [3.02, 7.08, 4.06], [3.02, 4.23, 5.01], [3.02, 1.39, 5.88], [3.04, 8.04, 6.9], [3.04, 5.19, 7.84], [3.06, 2.37, 8.74], [3.07, 9.06, 9.68], [3.11, 6.21, 10.68], [0.96, 3.12, 12.08], [2.98, 0.35, 12.79], [2.91, 3.42, 13.92], [2.94, 6.24, 14.89], [2.94, 9.1, 15.89], [2.93, 2.41, 16.81], [2.93, 5.25, 17.78], [2.95, 8.09, 18.71], [2.95, 1.44, 19.7], [2.96, 4.26, 20.61], [2.97, 7.1, 21.56], [2.98, 0.4, 22.53], [2.98, 3.27, 23.52], [6.0, 3.26, 2.1], [6.0, 0.39, 3.08], [6.01, 7.08, 4.06], [6.02, 4.23, 5.0], [6.03, 1.4, 5.9], [6.04, 8.04, 6.9], [6.03, 5.19, 7.85], [6.05, 2.36, 8.76], [6.04, 9.04, 9.69], [6.08, 6.16, 10.76], [5.93, 3.32, 11.5], [5.95, 0.5, 12.78], [5.76, 3.4, 14.12], [5.93, 6.24, 14.88], [5.93, 9.09, 15.92], [5.94, 2.41, 16.85], [5.94, 5.25, 17.78], [5.95, 8.09, 18.72], [5.95, 1.44, 19.7], [5.96, 4.26, 20.6], [5.96, 7.1, 21.56], [5.97, 0.4, 22.53], [5.98, 3.27, 23.52], [-1.06, 3.58, 13.09]]}, "notes_on_the_results": {"doubts": ["For Cl in place of Ir, with one Ir vacancy, at the boundary: its route along [1-30] passes a form with an atom on another element's site, and such routes weren't sought systematically.", "In the perfect crystal a lone Ir vacancy's lowest route passes through antisites in r²SCAN. Those weren't sought systematically beside the guest, so the guest's barrier may be too high, and its values don't compare with that vacancy's."]}, "run_times": ["search for forms and paths on the learned potential PET-MAD (155 atoms): 4,030 s on 16 vCPUs (Intel Xeon).", "r²SCAN relaxations of forms, paths and saddles in the DFT code, 14 runs (155 atoms): 22 to 172 s each on one H100.", "force constants on the learned potential PET-MAD, from which DFT's optimiser starts, 12 runs (155 atoms): 33 to 229 s each on 8 vCPUs (AMD EPYC, Intel Xeon).", "search for forms and paths on the learned potential PET-MAD, 12 runs (127 to 155 atoms): 3 to 1,301 s each on 8 vCPUs (AMD EPYC, Intel Xeon).", "r²SCAN single point, with a search for lower electronic states, in the DFT code, 18 runs (127 to 432 atoms): 35 to 110 s each on one H100.", "PBEsol stresses of the perfect crystal, for its lattice, in the DFT code (2 atoms): 8 s on 16 vCPUs (AMD EPYC).", "PBEsol single point, with a search for lower electronic states, in the DFT code, 5 runs (127 to 155 atoms): 20 to 24 s each on one H100.", "RPBE stresses of the perfect crystal, for its lattice, in the DFT code (2 atoms): 8 s on 16 vCPUs (AMD EPYC).", "RPBE single point, with a search for lower electronic states, in the DFT code, 5 runs (127 to 155 atoms): 19 to 29 s each on one H100.", "r²SCAN single point, with a search for lower electronic states, in the DFT code, 2 runs (128 to 156 atoms): 322 to 903 s each on 16 vCPUs (AMD EPYC).", "PBEsol single point, with a search for lower electronic states, in the DFT code, 2 runs (128 to 156 atoms): 88 to 321 s each on 16 vCPUs (Intel Xeon).", "RPBE single point, with a search for lower electronic states, in the DFT code, 2 runs (128 to 156 atoms): 63 to 561 s each on 16 vCPUs (AMD EPYC 9755, AMD EPYC 9R45).", "r²SCAN relaxations of forms, paths and saddles in the DFT code, 4 runs (127 atoms): 438 to 2,655 s each on 8 vCPUs (AMD EPYC 9755).", "r²SCAN relaxation (127 atoms): 201 s on 8 vCPUs (AMD EPYC 9755).", "r²SCAN relaxation (431 atoms): 23 s on one H100."]}